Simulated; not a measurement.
{"formula": "Y3TiBi5", "space_group": "P6_3/mcm", "property": "Bader charges", "method": {"name": "r²SCAN+rVV10, with Bader's analysis of the density", "program": "our DFT code", "known_error": "In our tests on over 100 crystals, our DFT code's and VASP's mean charges of an element differed by 0.01 e in the median, and by about 0.3 e at most, in perchlorates, where our DFT code's match a calculation with all the electrons."}, "notes": ["Sites are numbered by element in the order of the structure's list, and are given only where an element's atoms differ by 0.05 e or more.", "A Bader charge is not an oxidation state: in a salt it's usually smaller, and in an alloy it also counts how the atoms share the space.", "Our own script averages the atoms' charges, and gives any maximum of the density on a bond between two like atoms of a non-metal or metalloid to those atoms.", "Electrons between the atoms, as in an electride, count as an atom's unless the density has a maximum there.", "The values leave out spin–orbit coupling."], "values": {"mean_charges_e": {"Y": 1.61, "Ti": 1.15, "Bi": -1.2}, "charges_of_unlike_sites_e": {"Bi1": -1.03, "Bi2": -1.31}, "mean_basin_volumes_Å3": {"Y": 17.4, "Ti": 12.9, "Bi": 35.6}}, "structure": {"cell": {"a": 9.425, "c": 6.324}, "sites": [["Y", "6g", 0.3811, 0, 0.25], ["Ti", "2b", 0, 0, 0], ["Bi", "4d", "1/3", "2/3", 0], ["Bi", "6g", 0.7406, 0, 0.25]], "relaxed_in": "r²SCAN+rVV10", "starting_structure": "a guess, made by putting other elements into another crystal's structure, and relaxing or resizing it with learned potentials"}, "ground_state": {"method": "r²SCAN+rVV10", "program": "our DFT code", "energy_above_hull_meV_per_atom": 72, "magnetic_order": "none"}, "run_times": {"this_property": ["Our DFT code, r²SCAN+rVV10 single point with Bader charges (18 atoms, 216 k-points): 24 s on 16 vCPUs (Intel Xeon)."]}}